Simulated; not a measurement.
{"property": "local vibrational modes of a defect", "host": "monoclinic ZrO₂", "formula": "ZrO2", "defect": "a vacancy of O paired with an interstitial H", "symbol": "v_O–H_i", "charge": "0", "space_group_of_the_host": "P2_1/c", "series": ["Local modes of an interstitial H paired with another defect, in monoclinic ZrO₂", "Local modes of v_O–H_i in monoclinic ZrO₂, by charge", "Local modes of v_O–H_i(0) across hosts"], "method": "Every value is calculated by DFT, and not measured, in the plane-wave PAW program VASP 6.6.1, and is in the meta-GGA r²SCAN unless it's under another method's name. The cell has 72 sites, on the lattice of r²SCAN in our DFT code, with one mean-value k-point, a cutoff of 500 eV and the PAW files H_GW, O_GW_new and Zr_sv_GW. Each run began with a rough one in PBEsol. The form and spin that it starts from were the lowest at this charge in HSE06, in a search of many sites, shapes and spins in our DFT code, on an earlier build, in which this charge is stable for some Fermi levels. That leaves out states whose carrier spreads into the host's bands. Such a search misses a lower form in about 4% of cases. r²SCAN relaxed that start, and moved the light atom (H#1) by ±0.02 Å along three axes. The other force constants began as the perfect supercell's in r²SCAN, with guessed springs for new bonds. Those that a local mode needs were then calculated, by further moves along it, until at least 95% of it lay along calculated moves. That analysis is by our own code. To compare methods, the screened hybrid HSE06 and the GGAs PBEsol and RPBE were each set to relax the defect in that cell, and to move it there along the highest of those modes, up to three (only the highest of a degenerate set), allowing for a small change in their shape. All keep that one lattice. Each method's own would change its values. There is no dispersion term, spin–orbit coupling, temperature or zero-point expansion of the lattice.", "lab_check": "For modes of H, r²SCAN passed a check against 43 measured lines, mostly stretches, in Si, Ge, III–V and II–VI compounds and oxides. Taking the anharmonic fundamental where one is given, it was 3.3% off on average and 12% at worst, and its changes between defects in one host were 15% off, with the right sign in all 61 that were over 3%. Ten of those stretches have only a harmonic value, which was 5% too high on average. With the same anharmonic shifts, HSE06 was about 4% off (mostly too high), PBEsol 6% (mostly too low) and RPBE 3%. Over both H and heavier atoms, 45 isotope shifts were 4.6% off. Most of the measured lines were read in abstracts, reviews and tables, and no mode in a gap of the host's bands was among them.", "known_error": "In 95 defects in oxides, nitrides and other crystals with wide gaps, a cell of about twice this size changed local modes by 0.5% on average and 2.6% at most, but for one that relaxed otherwise. A 2×2×2 k-mesh changed those of about 120 defects by 0.2% on average and 3% at most. Harder PAW files at 950 eV changed 115 defects' modes by 0.5% on average and 7% at most. Moving every atom changed three defects' by at most 0.2%. A mode near a band's edge can count as local in one cell and not in another, and one can be missed if it's weakly localised, above all in a gap, or if it lies mostly on a displaced neighbour. Under 1,000 cm⁻¹ HSE06's values, which come from its forces, are now and then rough. ", "definitions": "A local mode here lies outside the perfect crystal's phonon bands (over 1% above their top, or in a gap and 2.5% clear of them), and has at least 30% of its kinetic energy on the light atoms and their neighbours. The defect's other atoms may have modes of their own, which are given apart, and only where they were calculated and lie over 2% above the bands. The point group is that of the atoms within about 3 Å of the defect, to 0.05 Å. Modes that it makes degenerate are given as one, at their mean, since the cell's shape and its k-points can split them, and can lower the point group too. Wavenumbers are harmonic unless they're called anharmonic, and are for each element's commonest isotope. Whether a mode shows in infrared absorption or Raman scattering isn't calculated. A light atom's force constants and own wavenumbers are with every other atom held, along its three principal axes, and aren't lines of a spectrum. Its quartiles are those of the wavenumbers among which its kinetic energy along that axis is shared once all atoms move. Inside the host's bands these are rough, since they rest mostly on the perfect crystal's force constants, and are no sharp lines. A small v is a vacancy.", "notes": ["In the search the H simply filled the vacancy's site, so this is substitutional H."], "structure_in_r²SCAN": {"shape": "One H lies on a 3-fold site of O, with 3 Zr at 2.11 to 2.19 Å and 2 O at 2.46 to 2.51 Å.", "point_group": "C1", "atoms_Å": {"H#1": "0.000 0.000 0.000", "Zr#2": "-1.281 1.473 0.810", "Zr#3": "1.748 -1.145 0.354", "Zr#4": "-0.825 -0.698 -1.908", "O#5": "0.904 -1.714 -1.508", "O#6": "-2.305 0.447 -0.877"}, "largest_force_left_eV/Å": 0.006}, "electrons_in_r²SCAN": {"net_spin_μB": 1, "moments_in_the_atoms'_spheres_μB": {"Zr#2": 0.28}, "least_gap_within_one_spin_at_the_k_point_eV": 0.52, "energies_of_other_net_spins_above_it_unrelaxed_eV": {"3 μB": 4.4}}, "top_of_the_host's_phonon_bands_in_r²SCAN": "806 cm⁻¹, from the force constants of a perfect cell of 144 sites. Those lack the long-range field of the longest longitudinal optical waves, which may lie higher, or in a gap. Without that field a gap among the optical bands can also close, and a mode in it then isn't listed.", "local_modes": [{"r²SCAN_wavenumber_cm⁻¹": 1385, "degeneracy": 1, "lies": "72% above the host's phonon bands", "shares_of_its_kinetic_energy": {"H#1": 0.99}, "moves_for_a_longest_of_1": {"H#1": "0.73 -0.66 -0.17"}, "changes_of_bonds_with_those_moves": {"H#1–Zr#2": 0.97, "H#1–Zr#3": -0.93, "H#1–O#5": -0.85, "H#1–O#6": 0.74}, "isotopes_in_r²SCAN": [{"change": "D in place of H at H#1", "wavenumber_cm⁻¹": 987, "shift_cm⁻¹": -398.1, "ratio_of_H's_to_D's": 1.403}], "by_method_cm⁻¹": {"r²SCAN": 1385, "HSE06": 1386, "PBEsol": 1342, "RPBE": 1386}, "methods'_range_as_%_of_their_mean": 3.2}, {"r²SCAN_wavenumber_cm⁻¹": 1103, "degeneracy": 1, "lies": "37% above the host's phonon bands", "shares_of_its_kinetic_energy": {"H#1": 0.96}, "moves_for_a_longest_of_1": {"H#1": "0.42 0.24 0.88"}, "changes_of_bonds_with_those_moves": {"H#1–Zr#2": -0.25, "H#1–Zr#3": -0.37, "H#1–Zr#4": 1.0, "H#1–O#5": 0.57, "H#1–O#6": 0.67}, "isotopes_in_r²SCAN": [{"change": "D in place of H at H#1", "no_value": "It then mixes with other modes, or no longer counts as local."}], "by_method_cm⁻¹": {"r²SCAN": 1103, "HSE06": 1120, "PBEsol": 1076, "RPBE": 1095}, "methods'_range_as_%_of_their_mean": 4.1}], "light_atoms_in_r²SCAN": [{"atom": "H#1", "neighbours_Å": {"Zr#2": 2.114, "Zr#3": 2.119, "Zr#4": 2.193, "O#5": 2.455, "O#6": 2.506}, "principal_axes": [{"axis": "0.73 -0.66 -0.17", "force_constant_eV/Å²": 7.03, "own_wavenumber_cm⁻¹": 1377, "quartiles_cm⁻¹": [1390, 1390, 1390]}, {"axis": "0.42 0.24 0.88", "force_constant_eV/Å²": 4.38, "own_wavenumber_cm⁻¹": 1088, "quartiles_cm⁻¹": [1100, 1100, 1100]}, {"axis": "-0.54 -0.71 0.45", "force_constant_eV/Å²": 1.33, "own_wavenumber_cm⁻¹": 598, "quartiles_cm⁻¹": [620, 620, 620]}], "harmonic_zero_point_energy_saved_by_D_meV": 55}], "bonds_by_method_Å": {"mean from H#1 to Zr#2, Zr#3 and Zr#4": {"r²SCAN": 2.142, "HSE06": 2.143, "PBEsol": 2.148, "RPBE": 2.135}}, "host_crystal": {"primitive_cell_Å": ["5.1534 0.0000 -0.0098", "0.0000 5.2249 0.0000", "-0.8617 0.0000 5.2606"], "supercell_matrices": {"72 sites": [[-1, 1, 1], [-1, -1, 1], [1, 0, 2]]}}, "run_times": ["r²SCAN relaxation, force constants and local modes, in VASP, in the small cell (72 atoms): 3,852 s on 16 vCPUs (Intel Xeon).", "HSE06 relaxation and displacements, in VASP, in the small cell (72 atoms): 5,559 s on 32 vCPUs (AMD EPYC).", "PBEsol relaxation and displacements, in VASP, in the small cell (72 atoms): 1,086 s on 16 vCPUs (AMD EPYC).", "RPBE relaxation and displacements, in VASP, in the small cell (72 atoms): 701 s on 16 vCPUs (AMD EPYC).", "r²SCAN single point at another spin, in VASP, in the small cell (72 atoms): 172 s on 16 vCPUs (AMD EPYC)."]}